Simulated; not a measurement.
{"property": "how strain changes a point defect's energies", "host": "bixbyite In2O3", "formula": "In2O3", "defect": "N on a site of O paired with Ti on a site of In", "symbol": "N_O–Ti_In", "method": "Plane-wave PAW DFT, in a supercell of 160 sites with one k-point away from Γ, Gaussian smearing of 0.01 eV and no symmetry, at 0 K and without vibrations, dispersion or spin–orbit coupling. Each charge starts from its own lowest site, structure and spin, which a search of many sites, rebonded shapes and random moves had found in r²SCAN and HSE06, without strain and with an older build. HSE06 relaxed the atoms to 0.005 eV/Å without strain, and to 0.01 at each strain of the series. DD-r²SCAN and r²SCAN each moved the atoms again, without strain. Each method has its own lattice and elastic constants, and its cutoff's middle is 510 eV in HSE06, 570 eV in DD-r²SCAN and 570 eV in r²SCAN. DD-r²SCAN is a dielectric-dependent global hybrid on r²SCAN, whose 23.2% of exact exchange is the inverse of r²SCAN's optical permittivity. Each relaxed cell was searched for lower electronic states, with an open shell's net spin held. A strained one starts from the unstrained structure and magnetic order, so another form may come lower under strain. Dipoles come from the stress less the perfect supercell's, averaged over the defect's own symmetry. Charged formation energies have Kumagai and Oba's correction, with r²SCAN's static permittivity and its slope in the strain. Their dipoles take the band edge's own slope, in place of the program's estimated offset.", "known_error": "Against measurements, and as a share of their mean size, HSE06 missed the volumes of 12 dopants in Si, Ge, GaAs and diamond by 20% on average, the pressure shifts of 16 levels in Si, Ge, GaAs and InP by 19%, and the traceless dipoles of 6 defects in Si and diamond by 26%, with every clear sign right. Most of those levels' shifts are largely the band's own. No other host was checked, and so no oxide or nitride.", "definitions": "Strain and stress are positive in tension. The conventional cell's a lies along x and its b in the plane of x and y, and tensors are listed as xx, yy, zz, yz, xz and xy. The elastic dipole is minus the formation energy's slope in the strain, with the atoms' chemical potentials fixed. The relaxation volume is that energy's slope in the pressure, where 1 Å³ is 6.24 meV/GPa. It's the crystal's change of volume at a fixed number of sites. An atom's listed neighbours are only its nearest, and may leave out bonds that are over about a tenth longer. A charged defect's values depend on where its electrons go, and have the Fermi level tied to the valence band's top unless they name the conduction band. Where a strain splits either edge, dipoles and slopes take its mean, while the series takes the highest valence state and the lowest conduction one. Under biaxial strain the crystal is a film on the named plane with a free face, and under uniaxial stress a bar along the named direction with free sides, both by linear elasticity. Planes or directions that are alike in HSE06 are listed apart where another method tells them apart. They may be alike only by chance. Otherwise that method's state has less symmetry, or a slight distortion was averaged away in HSE06, and then which of them is singled out is arbitrary. Slopes are for the printed orientation under each equivalent plane or direction. The series takes at each sign the one that lowers the energy most, as if the defect could turn. Each charge is oriented and turned by itself, so the difference of two charges' printed slopes needn't be a level's. The values hold only for the printed form and its copies under the host's symmetry. Any form on an unlike site or along an unlike bond wasn't strained, though it can lie close in energy and have slopes of the other sign.", "notes": ["By the search it can also take the charge +5, at which it wasn't strained.", "All the methods share a supercell and k-point that needn't have the host's symmetry. Where an unpaired electron has nearly equal orbitals to choose from, that can pick one or turn the dipole.", "In HSE06 the correction for the charge's images gives +3 Å³ of the relaxation volume of the charge +3, which is less sure for that."], "host_crystal": {"space_group": "Ia-3", "a_b_c_Å": {"HSE06": [10.139, 10.139, 10.139], "DD-r²SCAN": [10.079, 10.079, 10.079], "r²SCAN": [10.157, 10.157, 10.157]}, "volume_per_atom_Å3": {"HSE06": 13.03, "DD-r²SCAN": 12.8, "r²SCAN": 13.1}, "bulk_modulus_GPa": {"HSE06": 171, "DD-r²SCAN": 186, "r²SCAN": 169}, "elastic_constants_in_HSE06_GPa": {"C11": 260, "C12": 127, "C44": 67}, "band_gap_eV": {"HSE06": 2.64, "DD-r²SCAN": 3.67, "r²SCAN": 1.67}, "gap_under_pressure_meV_per_GPa": {"HSE06": 37.1, "DD-r²SCAN": 35.6, "r²SCAN": 33.7}, "dipole_to_add_per_unit_charge_for_the_conduction_band_in_HSE06_eV": [6.3, 6.3, 6.3, 0.0, 0.0, 0.0]}, "states": [{"charge": 3, "net_spin_μB": 1, "structure_in_HSE06": {"point_group_within_0.04_Å": "1", "in_words": "One Ti has 5 O at 1.94 to 2.00 Å and 1 N at 1.97 Å, and lies 0.32 Å from a site of In, which in the perfect crystal has 6 neighbours at a mean 2.19 Å. One N has 1 O at 1.33 Å and 1 Ti at 1.97 Å, and lies 0.78 Å from a site of O, which in the perfect crystal has 4 neighbours at a mean 2.18 Å. The host's other largest moves are O by 0.85 Å. The largest moments, in μB, are 0.57 on N and 0.28 on O.", "nearest_atoms_Å": ["N 0.26 0.20 0.93", "Ti -0.26 -0.21 -0.93", "O -0.72 -0.70 0.94", "O -1.73 0.99 -1.34", "O 1.17 -1.44 -1.36", "O 0.89 1.17 -1.72", "O -1.45 -1.63 -1.67"]}, "Bader_charges_and_volumes_in_HSE06": "Ti +2.31 e and 7.3 Å³; N -0.47 e and 12.7 Å³; the perfect host's In +1.97 e and 12.1 Å³; the perfect host's O -1.32 e and 13.6 Å³", "elastic_dipole_eV": {"HSE06": [2.8, 1.7, 7.2, -0.1, -0.5, -0.9], "DD-r²SCAN": [2.7, 1.5, 7.3, 0.0, -0.2, -1.1], "r²SCAN": [3.0, 1.6, 7.2, -0.1, -0.3, -0.7]}, "relaxation_volume_Å3": {"HSE06": 3.7, "DD-r²SCAN": 3.3, "r²SCAN": 3.7}, "relaxation_volume_with_the_Fermi_level_at_the_conduction_band_Å3": {"HSE06": 21.5, "DD-r²SCAN": 20.4, "r²SCAN": 19.9}, "slopes_of_the_formation_energy": {"meV_per_%_of_biaxial_strain": {"(0 0 1)": {"HSE06": 25, "DD-r²SCAN": 32, "r²SCAN": 26}, "(0 1 0)": {"HSE06": -84, "DD-r²SCAN": -85, "r²SCAN": -85}, "(1 0 0)": {"HSE06": -62, "DD-r²SCAN": -60, "r²SCAN": -59}}, "meV_per_%_of_strain_under_uniaxial_stress": {"[1 1 0]": {"HSE06": 21, "DD-r²SCAN": 25, "r²SCAN": 19}, "[1 -1 0]": {"HSE06": -4, "DD-r²SCAN": -3, "r²SCAN": -1}, "[1 0 -1]": {"HSE06": -34, "DD-r²SCAN": -32, "r²SCAN": -33}, "[1 0 1]": {"HSE06": -22, "DD-r²SCAN": -27, "r²SCAN": -25}, "[0 1 -1]": {"HSE06": -23, "DD-r²SCAN": -20, "r²SCAN": -22}, "[0 1 1]": {"HSE06": -19, "DD-r²SCAN": -21, "r²SCAN": -18}}}}, {"charge": 2, "net_spin_μB": 0, "structure_in_HSE06": {"point_group_within_0.1_Å": "1", "in_words": "One Ti has 1 N at 1.91 Å and 5 O at 1.96 to 2.05 Å, and lies 0.18 Å from a site of In, which in the perfect crystal has 6 neighbours at a mean 2.19 Å. One N has 1 O at 1.48 Å and 1 Ti at 1.91 Å, and lies 0.70 Å from a site of O, which in the perfect crystal has 4 neighbours at a mean 2.18 Å. The host's other largest moves are O by 0.79 Å.", "nearest_atoms_Å": ["N 0.26 0.24 0.89", "Ti -0.26 -0.25 -0.89", "O -0.81 -0.77 0.93", "O 1.15 -1.51 -1.45", "O -1.75 0.95 -1.44", "O 0.87 1.11 -1.79", "O -1.47 -1.67 -1.74"]}, "Bader_charges_and_volumes_in_HSE06": "Ti +2.31 e and 7.4 Å³; N -0.86 e and 12.9 Å³", "elastic_dipole_eV": {"HSE06": [-3.3, -4.9, -0.5, -0.8, -1.3, -1.6], "DD-r²SCAN": [-3.5, -5.2, -0.4, -0.7, -1.2, -1.7], "r²SCAN": [-2.9, -4.6, 0.0, -0.7, -1.1, -1.4]}, "relaxation_volume_Å3": {"HSE06": -2.7, "DD-r²SCAN": -2.7, "r²SCAN": -2.4}, "relaxation_volume_with_the_Fermi_level_at_the_conduction_band_Å3": {"HSE06": 9.1, "DD-r²SCAN": 8.7, "r²SCAN": 8.4}, "slopes_of_the_formation_energy": {"meV_per_%_of_biaxial_strain": {"(0 0 1)": {"HSE06": 77, "DD-r²SCAN": 83, "r²SCAN": 75}, "(0 1 0)": {"HSE06": -10, "DD-r²SCAN": -13, "r²SCAN": -17}, "(1 0 0)": {"HSE06": 22, "DD-r²SCAN": 21, "r²SCAN": 18}}, "meV_per_%_of_strain_under_uniaxial_stress": {"[1 1 0]": {"HSE06": 47, "DD-r²SCAN": 51, "r²SCAN": 44}, "[1 -1 0]": {"HSE06": 5, "DD-r²SCAN": 6, "r²SCAN": 7}, "[1 0 -1]": {"HSE06": -20, "DD-r²SCAN": -20, "r²SCAN": -20}, "[1 0 1]": {"HSE06": 14, "DD-r²SCAN": 11, "r²SCAN": 8}, "[0 1 -1]": {"HSE06": -4, "DD-r²SCAN": -2, "r²SCAN": -3}, "[0 1 1]": {"HSE06": 19, "DD-r²SCAN": 17, "r²SCAN": 15}}}}, {"charge": 0, "net_spin_μB": 0, "structure_in_HSE06": {"point_group_within_0.1_Å": "1", "in_words": "One Ti has 1 N at 1.84 Å, 4 O at 1.99 to 2.17 Å and 1 O at 2.33 Å, and lies on a site of In, which in the perfect crystal has 6 neighbours at a mean 2.19 Å. One N has 1 Ti at 1.84 Å and 3 In at 2.22 to 2.25 Å, and lies 0.17 Å from a site of O, which in the perfect crystal has 4 neighbours at a mean 2.18 Å.", "nearest_atoms_Å": ["N -0.47 -0.41 0.67", "Ti 0.47 0.41 -0.67", "O 1.59 1.38 0.67", "O -0.88 1.70 -1.40", "O 1.95 -0.77 -1.39", "O -0.61 -0.89 -2.02", "In -1.95 0.48 2.07", "In 0.20 -2.02 2.07", "In -1.96 -1.69 -0.42", "O 1.73 1.88 -1.97"]}, "Bader_charges_and_volumes_in_HSE06": "Ti +2.32 e and 7.6 Å³; N -1.53 e and 14.8 Å³", "elastic_dipole_eV": {"HSE06": [-6.7, -6.9, -7.4, -0.2, 0.0, 0.3], "DD-r²SCAN": [-6.8, -6.9, -7.5, -0.3, 0.0, 0.2], "r²SCAN": [-6.4, -6.7, -7.1, -0.2, 0.0, 0.3]}, "relaxation_volume_Å3": {"HSE06": -6.6, "DD-r²SCAN": -6.1, "r²SCAN": -6.4}, "slopes_of_the_formation_energy": {"meV_per_%_of_biaxial_strain": {"(0 0 1)": {"HSE06": 63, "DD-r²SCAN": 61, "r²SCAN": 60}, "(0 1 0)": {"HSE06": 75, "DD-r²SCAN": 73, "r²SCAN": 68}, "(1 0 0)": {"HSE06": 77, "DD-r²SCAN": 76, "r²SCAN": 73}}, "meV_per_%_of_strain_under_uniaxial_stress": {"[1 1 0]": {"HSE06": 17, "DD-r²SCAN": 18, "r²SCAN": 16}, "[1 -1 0], [1 0 -1], [1 0 1]": {"HSE06": 25, "DD-r²SCAN": 25, "r²SCAN": 24}, "[0 1 -1]": {"HSE06": 23, "DD-r²SCAN": 22, "r²SCAN": 22}, "[0 1 1]": {"HSE06": 29, "DD-r²SCAN": 30, "r²SCAN": 28}}}}], "levels": [{"transition": "(+3/+2)", "above_the_valence_band_eV": {"HSE06": 1.08, "DD-r²SCAN": 1.48, "r²SCAN": 0.31}, "growth_of_its_distance_from_the_valence_band_meV_per_GPa": {"HSE06": -40, "DD-r²SCAN": -37, "r²SCAN": -38}, "growth_of_its_distance_from_the_conduction_band_meV_per_GPa": {"HSE06": 77, "DD-r²SCAN": 73, "r²SCAN": 72}}, {"transition": "(+2/0)", "above_the_valence_band_eV": {"HSE06": 1.78, "DD-r²SCAN": 2.15, "r²SCAN": 0.96}, "growth_of_its_distance_from_the_valence_band_meV_per_GPa": {"HSE06": -12, "DD-r²SCAN": -11, "r²SCAN": -12}, "growth_of_its_distance_from_the_conduction_band_meV_per_GPa": {"HSE06": 49, "DD-r²SCAN": 46, "r²SCAN": 46}}], "agreement_of_the_methods": "Each of the defect's volumes and slopes has 3 methods. Of the 31 that aren't close to zero, they agree on every sign, and their range is a median 9% of the largest size. They agree on the order of the charges' volumes.", "series_in_HSE06": {"hydrostatic_pressure": {"volume_change_%": [-1.5, 0.0, 1.5], "pressure_GPa": [2.66, 0.0, -2.47], "band_gap_eV": [2.734, 2.637, 2.543], "charge_+3": {"change_in_formation_energy_meV": [56, 0, -62], "the_same_at_the_conduction_band_meV": [345, 0, -346], "mean_distance_from_Ti_to_its_5_nearest_O_Å": [1.957, 1.963, 1.969], "mean_distance_from_N_to_its_1_nearest_O_Å": [1.333, 1.332, 1.332]}, "charge_+2": {"change_in_formation_energy_meV": [-46, 0, 40], "the_same_at_the_conduction_band_meV": [148, 0, -149], "mean_distance_from_Ti_to_its_1_nearest_N_Å": [1.903, 1.908, 1.912], "mean_distance_from_N_to_its_1_nearest_O_Å": [1.476, 1.476, 1.475]}, "charge_0": {"change_in_formation_energy_meV": [-107, 0, 103], "mean_distance_from_Ti_to_its_1_nearest_N_Å": [1.835, 1.839, 1.843], "mean_distance_from_N_to_its_1_nearest_Ti_Å": [1.835, 1.839, 1.843]}, "(+3/+2)_above_the_valence_band_eV": [0.976, 1.077, 1.179], "(+2/0)_above_the_valence_band_eV": [1.751, 1.781, 1.813]}, "biaxial_strain_on_(0 0 1)_unless_another_is_named": {"strain_%": [-2.0, -1.0, 0.0, 1.0, 2.0], "stress_GPa": [-5.54, -2.7, 0.0, 2.56, 4.99], "volume_change_per_unit_strain": 1.02, "band_gap_eV": [2.72, 2.685, 2.637, 2.558, 2.467], "rise_of_the_valence_top_beyond_its_mean_slope_meV": [38, 15, 0, 13, 33], "charge_+3": {"plane": ["(0 0 1)", "(0 0 1)", null, "(0 1 0)", "(0 1 0)"], "change_in_formation_energy_meV": [24, 12, 0, -53, -97], "the_same_at_the_conduction_band_meV": [271, 154, 0, -291, -608], "mean_distance_from_Ti_to_its_5_nearest_O_Å": [1.954, 1.958, 1.963, 1.966, 1.971], "mean_distance_from_N_to_its_1_nearest_O_Å": [1.335, 1.334, 1.332, 1.332, 1.332]}, "charge_+2": {"plane": ["(0 0 1)", "(0 0 1)", null, "(0 1 0)", "(0 1 0)"], "change_in_formation_energy_meV": [-103, -52, 0, 11, 28], "the_same_at_the_conduction_band_meV": [62, 43, 0, -148, -313], "mean_distance_from_Ti_to_its_1_nearest_N_Å": [1.916, 1.912, 1.908, 1.915, 1.923], "mean_distance_from_N_to_its_1_nearest_O_Å": [1.479, 1.477, 1.476, 1.476, 1.475]}, "charge_0": {"plane": ["(1 0 0)", "(1 0 0)", null, "(0 0 1)", "(0 0 1)"], "change_in_formation_energy_meV": [-157, -78, 0, 62, 120], "mean_distance_from_Ti_to_its_1_nearest_N_Å": [1.833, 1.836, 1.839, 1.839, 1.838], "mean_distance_from_N_to_its_1_nearest_Ti_Å": [1.833, 1.836, 1.839, 1.839, 1.838]}, "(+3/+2)_above_the_valence_band_eV": [0.95, 1.013, 1.077, 1.141, 1.201], "(+2/0)_above_the_valence_band_eV": [1.755, 1.768, 1.781, 1.807, 1.828]}, "uniaxial_stress_along_[1 1 0]_unless_another_is_named": {"strain_%": [-1.0, 0.0, 1.0], "stress_GPa": [-1.81, 0.0, 1.74], "volume_change_per_unit_strain": 0.35, "band_gap_eV": [2.654, 2.637, 2.612], "rise_of_the_valence_top_beyond_its_mean_slope_meV": [5, 0, 3], "charge_+3": {"direction": ["[1 1 0]", null, "[1 0 -1]"], "change_in_formation_energy_meV": [-8, 0, -28], "the_same_at_the_conduction_band_meV": [42, 0, -104], "mean_distance_from_Ti_to_its_5_nearest_O_Å": [1.962, 1.963, 1.964], "mean_distance_from_N_to_its_1_nearest_O_Å": [1.333, 1.332, 1.331]}, "charge_+2": {"direction": ["[1 1 0]", null, "[1 0 -1]"], "change_in_formation_energy_meV": [-39, 0, -16], "the_same_at_the_conduction_band_meV": [-6, 0, -67], "mean_distance_from_Ti_to_its_1_nearest_N_Å": [1.91, 1.908, 1.908], "mean_distance_from_N_to_its_1_nearest_O_Å": [1.476, 1.476, 1.474]}, "charge_0": {"direction": ["[0 1 1]", null, "[1 1 0]"], "change_in_formation_energy_meV": [-30, 0, 15], "mean_distance_from_Ti_to_its_1_nearest_N_Å": [1.841, 1.839, 1.839], "mean_distance_from_N_to_its_1_nearest_Ti_Å": [1.841, 1.839, 1.839]}, "(+3/+2)_above_the_valence_band_eV": [1.046, 1.077, 1.089], "(+2/0)_above_the_valence_band_eV": [1.786, 1.781, 1.797]}}, "run_times": ["HSE06 relaxation and search for lower states of the perfect supercell, in the DFT code (160 atoms): 33 s on one H200.", "HSE06 relaxation and search for lower states, in the DFT code, 3 runs (160 atoms): 35 to 55 s each on one H100.", "HSE06 relaxations and searches for lower states under strain of the perfect supercell, in the DFT code (160 atoms): 53 s on one H100.", "HSE06 relaxations and searches for lower states under strain of the perfect supercell, in the DFT code, 6 runs (160 atoms): 56 to 116 s each on one H200.", "HSE06 relaxations and searches for lower states under strain, in the DFT code, 3 runs (160 atoms): 229 to 261 s each on one H100.", "DD-r²SCAN relaxation and search for lower states of the perfect supercell, in the DFT code (160 atoms): 50 s on one H100.", "DD-r²SCAN relaxation and search for lower states, in the DFT code, 3 runs (160 atoms): 48 to 53 s each on one H100.", "r²SCAN relaxation and search for lower states of the perfect supercell, in the DFT code (160 atoms): 91 s on 16 vCPUs (AMD EPYC).", "r²SCAN relaxation and search for lower states, in the DFT code, 3 runs (160 atoms): 225 to 463 s each on 16 vCPUs (AMD EPYC 9755, Intel Xeon)."]}